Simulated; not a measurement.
{"material": "R-3m KPrS₂(0001) on I4₁/amd LuVO₄(100)", "family": "junctions of semiconductors and insulators", "design": {"substrate": "LuVO4", "film": "KPrS2", "fit": 1}, "method": "One abrupt interface between two stoichiometric slabs in vacuum, at 0 K, with the film strained to the substrate. Indices are on the axes of each space group's standard setting. Each crystal was relaxed beforehand in r²SCAN+rVV10 in VASP. The learned potential PET-MAD ranked its faces and endings, and with D3 chose the arrangement, and but for magnetic metals and some other magnets set the film's thinning and inner displacements and each slab's far face, which DFT holds as they are. r²SCAN+rVV10 in our DFT code (PAW, 480 eV, dipole correction) relaxed up to 6 Å on each side of the interface, and the same atoms of each slab alone, for up to three pairs of endings. The values are those of the pair with the highest work of separation less the cost of its two cuts, which is the potential's less what the bare slabs gain in DFT. Band edges are those of the unstrained bulk crystals in HSE06, plus any spin–orbit shift from r²SCAN in VASP, lined up by the atoms' potentials in each slab's middle, and followed to the interface along any field there.", "check_against_measurements": {"summary": "The valence offsets were compared with published measurements on 103 pairs, whatever face was measured, and the conduction offsets on 40, many of them derived from measured gaps. They were 0.91 and 0.93 eV off (root mean square). Half of the valence offsets were within 0.38 eV, but 19 missed by over 1 eV, and the worst by 3.9 eV. Sorted afterwards, those with a face that is said to be made neutral by a partly filled plane, or with a warning of a field, did no better than predicting no change, and those with a gap of over 6 eV were about 1.2 eV off. The work and the dipole are unchecked. About a fifth of the library was added after this comparison: most of its magnets, ordered alloys and semimetals, every crystal of over 24 atoms, and those with Pr, Nd or a noble gas.", "properties": {"valence offset": {"bar": "missed, with a mean error in a change of 0.92 eV, against a bar of 0.35 and 1.76 for predicting no change", "least_change_taken_as_resolved": "0.95 eV"}, "conduction offset": {"bar": "missed, with a mean error in a change of 0.70 eV, against a bar of 0.35 and 1.42 for predicting no change", "least_change_taken_as_resolved": "0.95 eV"}}}, "known_limit": "Where our DFT code holds a lanthanide's 4f shell in the core, it uses pslibrary's PAW files with an added f projector. That projector was set by agreement with VASP, so a repeat in VASP isn't wholly independent.", "warnings": ["The 4f electrons of Pr and Lu are held in the core, as for a trivalent atom, by pslibrary's PAW files with an added f projector that was set by agreement with VASP.", "In real KPrS₂, 4f levels can lie inside this gap, which may then be narrower, and neither code has them.", "Nothing tests how far the two crystals would react in time, or whether this interface could be grown. Other faces, endings or oxygen contents can give very different values."], "caution": "Some of these results are doubtful; see the notes after them.", "substrate": {"formula": "LuVO4", "space_group": "I4_1/amd", "lattice_lengths_A": [6.945, 6.945, 6.195], "face": "(100)", "cells_in_the_ending": 1, "outer_planes_before_relaxing": "O₂, Lu₂V₂O₄ at 1.3 Å, O₂ at 2.6 Å", "on_the_relaxed_bare_face": "each element's outermost atom lies at a depth of 0.0 Å for O, 1.2 Å for V and 1.3 Å for Lu", "hse06_gap_eV": 4.42, "r2scan_rvv10_gap_without_spin_orbit_coupling_eV": 3.26, "spin_orbit_coupling_included": true, "bare_ionisation_energy_eV": 8.71, "bare_electron_affinity_eV": 4.29}, "film": {"formula": "KPrS2", "space_group": "R-3m", "lattice_lengths_A": [4.207, 4.207, 21.896], "face": "(0001)", "cells_in_the_ending": 2, "outer_planes_before_relaxing": "K, S₂ at 2.1 Å", "on_the_relaxed_bare_face": "each element's outermost atom lies at a depth of 0.0 Å for K, 1.8 Å for S and 3.4 Å for Pr", "note": "The lattice lengths are the unstrained crystal's, and the bare levels the strained film's.", "hse06_gap_eV": 3.08, "r2scan_rvv10_gap_without_spin_orbit_coupling_eV": 2.54, "spin_orbit_coupling_included": true, "bare_ionisation_energy_eV": 2.52, "bare_electron_affinity_eV": -0.56}, "fit": "6 cells of KPrS₂(0001) on 2 of LuVO₄(100), with [10-10] along [010], in 86.0 Å² and 216 atoms; the film is strained by −1.8% and −4.7% in the plane and +2.9% along its normal", "values": {"valence_offset_eV": 3.58, "conduction_offset_eV": 2.23, "work_of_separation_J_per_m2": 0.3, "shortest_distance_across_A": 2.74, "interface_dipole_eV": -2.62, "alignment": "staggered (type II), with the lower conduction edge in LuVO₄ and the higher valence edge in KPrS₂"}, "standard_errors": {"valence_offset_eV": 0.2, "conduction_offset_eV": 0.2, "interface_dipole_eV": 0.2}, "definitions": {"valence_offset_eV": "The film's valence edge less the substrate's.", "conduction_offset_eV": "The film's conduction edge less the substrate's.", "work_of_separation_J_per_m2": "The energy to part the interface into two relaxed slabs, with the film still strained.", "shortest_distance_across_A": "The shortest distance between an atom of the substrate and one of the film.", "interface_dipole_eV": "How far joining raises the film's levels against the substrate's, from where a common vacuum level puts them.", "standard_errors": "Rough allowances for tied endings, a field in a slab, charge in r²SCAN's bands or a semimetal's gap on the k-mesh. They aren't statistical, and leave out the method's own error."}, "search": ["the learned potential PET-MAD, with D3's dispersion, relaxed 32 placings, and has a work of separation of 0.55 J/m² for this one", "LuVO₄ ends, before relaxing and in one cell of its face, in O₂, Lu₂V₂O₄ at 1.3 Å, O₂ at 2.6 Å", "KPrS₂(0001) is made neutral by a partly filled outer plane, and ends, before relaxing and in 2 cells of its face, in K, S₂ at 2.1 Å", "the potential has no spin, and was given La in place of Pr"], "other_endings": [], "bonding": "shortest distance across 2.74 Å (K–O, the film's atom first); contacts within 1.17 times their covalent radii and 0.7 Å of both atoms' shortest: K–O 3.5 per nm² at 2.74–2.88 Å, K–Lu 1.2 per nm² at 3.93 Å", "structure": {"cell_A": [[0.0, 6.945, 0.0], [-12.39, 0.0, 0.0], [0.0, 0.0, 57.6]], "symbols": "O O Lu Lu V V O O O O O O O O Lu Lu V V O O O O O O O O Lu Lu V V O O O O O O O O Lu Lu V V O O O O O O O O Lu Lu V V O O O O O O O O Lu Lu V V O O O O O O O O Lu Lu V V O O O O O O O O Lu Lu V V O O O O O O O O Lu Lu V V O O O O O O O O Lu Lu V V O O O O O O O O Lu Lu V V O O O O O O O O Lu Lu V V O O O O O O K S S Pr Pr S S K K S S Pr Pr S S K K S S Pr Pr S S K K S S Pr Pr S S K K S S Pr Pr S S K K S S Pr Pr S S K K S S Pr Pr S S K K S S Pr Pr S S K K S S Pr Pr S S K", "substrate_atoms": 144, "positions_from_the_learned_potential_A": [[-1.19, 3.47, 6.77], [-0.35, 0.0, 6.77], [-4.67, 6.94, 8.1], [-3.07, 3.47, 8.1], [-6.22, 3.47, 7.94], [-1.52, 6.94, 7.95], [-5.07, 2.18, 7.9], [-2.67, 1.29, 7.9], [-5.07, 4.76, 7.9], [-2.66, 5.65, 7.9], [-0.48, 6.94, 9.33], [-1.06, 3.47, 9.33], [-4.2, 6.94, 10.23], [-3.54, 3.47, 10.22], [-1.52, 3.47, 11.5], [-6.21, 0.0, 11.51], [-3.11, 6.94, 11.54], [-4.63, 3.47, 11.54], [-2.02, 5.64, 11.54], [-5.72, 4.78, 11.54], [-2.02, 1.3, 11.54], [-5.72, 2.17, 11.53], [-3.55, 3.47, 12.84], [-4.19, 0.0, 12.84], [-1.1, 3.47, 13.7], [-0.45, 6.95, 13.7], [-4.65, 0.0, 15.01], [-3.1, 3.47, 15.01], [-6.19, 3.47, 15.01], [-1.55, 0.0, 15.01], [-5.1, 2.16, 15.01], [-2.64, 1.31, 15.01], [-5.1, 4.78, 15.01], [-2.64, 5.64, 15.01], [-0.45, 0.0, 16.32], [-1.1, 3.47, 16.32], [-4.19, 0.0, 17.17], [-3.55, 3.47, 17.17], [-1.55, 3.47, 18.48], [-6.19, 0.0, 18.48], [-3.1, 0.0, 18.48], [-4.65, 3.47, 18.48], [-2.0, 5.64, 18.48], [-5.74, 4.78, 18.48], [-2.0, 1.31, 18.48], [-5.74, 2.16, 18.48], [-3.55, 3.47, 19.79], [-4.19, 0.0, 19.79], [-1.1, 3.47, 20.64], [-0.45, 6.95, 20.64], [-4.62, 0.0, 21.93], [-3.12, 3.48, 21.93], [-6.21, 3.48, 21.94], [-1.53, 0.0, 21.95], [-5.13, 2.17, 21.98], [-2.62, 1.31, 21.98], [-5.12, 4.78, 21.95], [-2.62, 5.64, 21.96], [-0.43, 6.93, 23.27], [-1.11, 3.5, 23.26], [-4.15, 6.92, 24.17], [-3.61, 3.5, 24.17], [-1.59, 3.46, 25.34], [-6.16, 0.01, 25.35], [-3.12, 0.0, 25.54], [-4.63, 3.47, 25.55], [-1.99, 5.65, 25.66], [-5.77, 4.77, 25.66], [-1.97, 1.3, 25.56], [-5.77, 2.18, 25.57], [-3.46, 3.47, 26.74], [-4.28, 6.94, 26.74], [-7.38, 3.47, 6.77], [-6.55, 0.0, 6.77], [-10.86, 6.94, 8.1], [-9.26, 3.47, 8.1], [-0.02, 3.47, 7.94], [-7.71, 6.94, 7.95], [-11.27, 2.18, 7.9], [-8.86, 1.29, 7.9], [-11.26, 4.76, 7.9], [-8.86, 5.65, 7.9], [-6.68, 6.94, 9.33], [-7.25, 3.47, 9.33], [-10.39, 6.94, 10.23], [-9.73, 3.47, 10.22], [-7.72, 3.47, 11.5], [-0.02, 0.0, 11.51], [-9.3, 6.94, 11.54], [-10.83, 3.47, 11.54], [-8.22, 5.64, 11.54], [-11.92, 4.78, 11.54], [-8.21, 1.3, 11.54], [-11.91, 2.17, 11.53], [-9.75, 3.47, 12.84], [-10.39, 0.0, 12.84], [-7.29, 3.47, 13.7], [-6.65, 6.95, 13.7], [-10.84, 0.0, 15.01], [-9.29, 3.47, 15.01], [0.0, 3.47, 15.01], [-7.74, 0.0, 15.01], [-11.29, 2.16, 15.01], [-8.84, 1.31, 15.01], [-11.29, 4.78, 15.01], [-8.84, 5.64, 15.01], [-6.65, 0.0, 16.32], [-7.29, 3.47, 16.32], [-10.39, 0.0, 17.17], [-9.75, 3.47, 17.17], [-7.74, 3.47, 18.48], [0.0, 0.0, 18.48], [-9.29, 0.0, 18.48], [-10.84, 3.47, 18.48], [-8.2, 5.64, 18.48], [-11.94, 4.78, 18.48], [-8.2, 1.31, 18.48], [-11.94, 2.16, 18.48], [-9.75, 3.47, 19.79], [-10.39, 0.0, 19.79], [-7.29, 3.47, 20.64], [-6.65, 6.95, 20.64], [-10.81, 0.0, 21.94], [-9.32, 3.48, 21.94], [-0.01, 3.48, 21.94], [-7.73, 0.0, 21.94], [-11.32, 2.17, 21.98], [-8.82, 1.31, 21.98], [-11.31, 4.78, 21.95], [-8.82, 5.64, 21.96], [-6.64, 6.92, 23.27], [-7.31, 3.5, 23.26], [-10.33, 6.89, 24.21], [-9.79, 3.53, 24.19], [-7.78, 3.47, 25.34], [-12.36, 0.01, 25.35], [-9.32, 6.94, 25.6], [-10.82, 3.49, 25.57], [-8.15, 5.66, 25.74], [-11.98, 4.77, 25.7], [-8.2, 1.31, 25.6], [-11.95, 2.18, 25.58], [-9.67, 3.53, 26.78], [-10.5, 6.93, 26.79], [-3.34, 5.02, 50.83], [-1.28, 3.87, 49.02], [-3.34, 0.38, 48.97], [-3.34, 2.71, 47.38], [-5.41, 6.21, 47.34], [-5.41, 1.61, 45.72], [-3.34, 5.04, 45.72], [-5.4, 3.92, 43.63], [-3.34, 0.45, 43.63], [-3.34, 2.75, 41.49], [-1.27, 6.22, 41.49], [-5.41, 1.61, 39.87], [-3.34, 5.08, 39.87], [-3.34, 0.46, 38.25], [-5.4, 3.93, 38.25], [-3.34, 2.76, 36.11], [-5.4, 6.24, 36.11], [-1.28, 1.62, 34.06], [-3.33, 5.14, 34.07], [-3.33, 0.5, 32.35], [-5.4, 3.96, 32.45], [-5.44, 6.28, 30.82], [-3.35, 2.87, 30.87], [-3.4, 5.22, 28.82], [-7.47, 5.02, 50.83], [-5.41, 3.87, 49.02], [-7.47, 0.38, 48.97], [-7.47, 2.71, 47.38], [-9.54, 6.21, 47.34], [-9.54, 1.61, 45.72], [-7.47, 5.04, 45.72], [-9.53, 3.92, 43.63], [-7.47, 0.45, 43.63], [-7.47, 2.75, 41.49], [-5.4, 6.22, 41.49], [-9.54, 1.61, 39.87], [-7.47, 5.08, 39.87], [-7.47, 0.46, 38.25], [-9.53, 3.93, 38.25], [-7.47, 2.76, 36.11], [-9.53, 6.24, 36.11], [-5.38, 1.61, 34.08], [-7.47, 5.12, 34.1], [-7.46, 0.51, 32.42], [-9.54, 3.95, 32.47], [-9.52, 6.3, 30.88], [-7.47, 2.85, 30.89], [-7.57, 5.14, 28.9], [-11.6, 5.02, 50.83], [-9.54, 3.87, 49.02], [-11.6, 0.38, 48.97], [-11.6, 2.71, 47.38], [-1.28, 6.21, 47.34], [-1.28, 1.61, 45.72], [-11.6, 5.04, 45.72], [-1.27, 3.92, 43.63], [-11.6, 0.45, 43.63], [-11.6, 2.75, 41.49], [-9.53, 6.22, 41.49], [-1.28, 1.61, 39.87], [-11.6, 5.08, 39.87], [-11.6, 0.46, 38.25], [-1.28, 3.93, 38.25], [-11.6, 2.76, 36.11], [-1.27, 6.24, 36.11], [-9.54, 1.61, 34.1], [-11.61, 5.13, 34.09], [-11.61, 0.51, 32.38], [-1.27, 3.96, 32.41], [-1.24, 6.29, 30.77], [-11.58, 2.86, 30.87], [-11.42, 5.19, 28.82]], "relaxed_positions_A": [[-1.19, 3.47, 6.77], [-0.35, 0.0, 6.77], [-4.67, 6.94, 8.1], [-3.07, 3.47, 8.1], [-6.22, 3.47, 7.94], [-1.52, 6.94, 7.95], [-5.07, 2.18, 7.9], [-2.67, 1.29, 7.9], [-5.07, 4.76, 7.9], [-2.66, 5.65, 7.9], [-0.48, 6.94, 9.33], [-1.06, 3.47, 9.33], [-4.2, 6.94, 10.23], [-3.54, 3.47, 10.22], [-1.52, 3.47, 11.5], [-6.21, 0.0, 11.51], [-3.11, 6.94, 11.54], [-4.63, 3.47, 11.54], [-2.02, 5.64, 11.54], [-5.72, 4.78, 11.54], [-2.02, 1.3, 11.54], [-5.72, 2.17, 11.53], [-3.55, 3.47, 12.84], [-4.19, 0.0, 12.84], [-1.1, 3.47, 13.7], [-0.45, 6.95, 13.7], [-4.65, 0.0, 15.01], [-3.1, 3.47, 15.01], [-6.19, 3.47, 15.01], [-1.55, 0.0, 15.01], [-5.1, 2.16, 15.01], [-2.64, 1.31, 15.01], [-5.1, 4.78, 15.01], [-2.64, 5.64, 15.01], [-0.45, 0.0, 16.32], [-1.1, 3.47, 16.32], [-4.19, 0.0, 17.17], [-3.55, 3.47, 17.17], [-1.55, 3.47, 18.48], [-6.19, 0.0, 18.48], [-3.1, 0.0, 18.48], [-4.65, 3.47, 18.48], [-2.0, 5.64, 18.48], [-5.74, 4.78, 18.48], [-2.0, 1.31, 18.48], [-5.74, 2.16, 18.48], [-3.55, 3.47, 19.79], [-4.19, 0.0, 19.79], [-1.1, 3.47, 20.64], [-0.45, 6.95, 20.64], [-4.63, -0.0, 21.95], [-3.11, 3.47, 21.95], [-6.2, 3.47, 21.94], [-1.55, -0.0, 21.94], [-5.11, 2.17, 21.96], [-2.64, 1.31, 21.96], [-5.1, 4.78, 21.94], [-2.64, 5.64, 21.95], [-0.42, 6.93, 23.25], [-1.12, 3.49, 23.25], [-4.17, 6.92, 24.13], [-3.59, 3.49, 24.13], [-1.58, 3.46, 25.33], [-6.16, 0.01, 25.33], [-3.12, -0.0, 25.5], [-4.63, 3.47, 25.5], [-1.97, 5.65, 25.59], [-5.78, 4.76, 25.6], [-1.97, 1.29, 25.51], [-5.78, 2.17, 25.52], [-3.45, 3.47, 26.68], [-4.29, 6.93, 26.69], [-7.38, 3.47, 6.77], [-6.55, 0.0, 6.77], [-10.86, 6.94, 8.1], [-9.26, 3.47, 8.1], [-0.02, 3.47, 7.94], [-7.71, 6.94, 7.95], [-11.27, 2.18, 7.9], [-8.86, 1.29, 7.9], [-11.26, 4.76, 7.9], [-8.86, 5.65, 7.9], [-6.68, 6.94, 9.33], [-7.25, 3.47, 9.33], [-10.39, 6.94, 10.23], [-9.73, 3.47, 10.22], [-7.72, 3.47, 11.5], [-0.02, 0.0, 11.51], [-9.3, 6.94, 11.54], [-10.83, 3.47, 11.54], [-8.22, 5.64, 11.54], [-11.92, 4.78, 11.54], [-8.21, 1.3, 11.54], [-11.91, 2.17, 11.53], [-9.75, 3.47, 12.84], [-10.39, 0.0, 12.84], [-7.29, 3.47, 13.7], [-6.65, 6.95, 13.7], [-10.84, 0.0, 15.01], [-9.29, 3.47, 15.01], [0.0, 3.47, 15.01], [-7.74, 0.0, 15.01], [-11.29, 2.16, 15.01], [-8.84, 1.31, 15.01], [-11.29, 4.78, 15.01], [-8.84, 5.64, 15.01], [-6.65, 0.0, 16.32], [-7.29, 3.47, 16.32], [-10.39, 0.0, 17.17], [-9.75, 3.47, 17.17], [-7.74, 3.47, 18.48], [0.0, 0.0, 18.48], [-9.29, 0.0, 18.48], [-10.84, 3.47, 18.48], [-8.2, 5.64, 18.48], [-11.94, 4.78, 18.48], [-8.2, 1.31, 18.48], [-11.94, 2.16, 18.48], [-9.75, 3.47, 19.79], [-10.39, 0.0, 19.79], [-7.29, 3.47, 20.64], [-6.65, 6.95, 20.64], [-10.82, -0.0, 21.96], [-9.31, 3.48, 21.95], [-0.0, 3.47, 21.94], [-7.74, -0.0, 21.94], [-11.3, 2.17, 21.96], [-8.84, 1.31, 21.96], [-11.29, 4.78, 21.95], [-8.84, 5.64, 21.94], [-6.63, 6.93, 23.25], [-7.32, 3.49, 23.25], [-10.35, 6.9, 24.15], [-9.78, 3.51, 24.15], [-7.78, 3.46, 25.32], [-12.37, 0.01, 25.33], [-9.32, 6.94, 25.54], [-10.82, 3.48, 25.53], [-8.14, 5.66, 25.65], [-11.99, 4.76, 25.64], [-8.19, 1.3, 25.54], [-11.95, 2.18, 25.53], [-9.65, 3.51, 26.72], [-10.51, 6.93, 26.71], [-3.34, 5.03, 50.82], [-1.27, 3.88, 49.01], [-3.34, 0.39, 48.96], [-3.34, 2.72, 47.37], [-5.41, 6.22, 47.33], [-5.4, 1.62, 45.71], [-3.34, 5.05, 45.71], [-5.4, 3.93, 43.62], [-3.34, 0.46, 43.62], [-3.34, 2.76, 41.48], [-1.27, 6.23, 41.48], [-5.4, 1.62, 39.86], [-3.34, 5.09, 39.86], [-3.34, 0.47, 38.24], [-5.4, 3.94, 38.24], [-3.34, 2.77, 36.1], [-5.4, 6.25, 36.1], [-1.28, 1.63, 33.95], [-3.33, 5.15, 33.97], [-3.33, 0.52, 32.28], [-5.4, 3.97, 32.37], [-5.44, 6.3, 30.74], [-3.34, 2.87, 30.77], [-3.4, 5.22, 28.79], [-7.47, 5.03, 50.82], [-5.4, 3.88, 49.01], [-7.47, 0.39, 48.96], [-7.47, 2.72, 47.37], [-9.54, 6.22, 47.33], [-9.53, 1.62, 45.71], [-7.47, 5.05, 45.71], [-9.53, 3.93, 43.62], [-7.47, 0.46, 43.62], [-7.47, 2.76, 41.48], [-5.4, 6.23, 41.48], [-9.53, 1.62, 39.86], [-7.47, 5.09, 39.86], [-7.47, 0.47, 38.24], [-9.53, 3.94, 38.24], [-7.47, 2.77, 36.1], [-9.53, 6.25, 36.1], [-5.38, 1.62, 33.97], [-7.46, 5.13, 34.01], [-7.46, 0.52, 32.36], [-9.53, 3.96, 32.4], [-9.51, 6.31, 30.79], [-7.47, 2.85, 30.79], [-7.56, 5.15, 28.87], [-11.6, 5.03, 50.82], [-9.53, 3.88, 49.01], [-11.6, 0.39, 48.96], [-11.6, 2.72, 47.37], [-1.28, 6.22, 47.33], [-1.27, 1.62, 45.71], [-11.6, 5.05, 45.71], [-1.27, 3.93, 43.62], [-11.6, 0.46, 43.62], [-11.6, 2.76, 41.48], [-9.53, 6.23, 41.48], [-1.27, 1.62, 39.86], [-11.6, 5.09, 39.86], [-11.6, 0.47, 38.24], [-1.27, 3.94, 38.24], [-11.6, 2.77, 36.1], [-1.27, 6.25, 36.1], [-9.54, 1.62, 33.99], [-11.61, 5.14, 33.99], [-11.6, 0.52, 32.32], [-1.27, 3.97, 32.34], [-1.24, 6.3, 30.68], [-11.58, 2.86, 30.78], [-11.42, 5.15, 28.79]], "largest_force_eV_per_A": 0.02}, "notes_on_the_results": {"warnings": ["KPrS₂'s bare levels, and so the dipole, are those of its partly filled plane, and may be far from a real surface's. So may the line-up, where the crystals hardly bond.", "In r²SCAN's narrower gaps the two crystals' bands overlap, so charge that passes between them may make the offsets too small."]}, "run_times": ["structure search with the learned potential PET-MAD and D3 (216 atoms): 412 s on 16 vCPUs (AMD EPYC).", "r²SCAN+rVV10 potentials and edges of a bulk crystal in our DFT code (12 atoms): 6 s on 16 vCPUs (AMD EPYC).", "HSE06 band edges of a bulk crystal in our DFT code, 2 runs (4 to 12 atoms): 12 to 53 s each on 16 vCPUs (AMD EPYC).", "r²SCAN+rVV10 potentials and edges of a bulk crystal in our DFT code (4 atoms): 5 s on 16 vCPUs (AMD EPYC).", "r²SCAN+rVV10 relaxation of a slab in our DFT code, 2 runs (144 to 216 atoms): 1,075 to 13,694 s each on 16 vCPUs (Intel Xeon).", "r²SCAN+rVV10 single point of a slab in our DFT code, 2 runs (144 to 216 atoms): 763 to 5,439 s each on 16 vCPUs (Intel Xeon).", "r²SCAN+rVV10 relaxation of a slab in our DFT code (72 atoms): 178 s on 16 vCPUs (Intel Xeon).", "r²SCAN+rVV10 single point of a slab in our DFT code (72 atoms): 86 s on 16 vCPUs (Intel Xeon)."]}